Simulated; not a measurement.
{"property": "segregation of a dopant, solute or vacancy to a planar fault", "host": "Au", "host_structure": "fcc", "fault": "intrinsic stacking fault on (1 1 1)", "guest": "interstitial He", "series": ["Interstitials at the intrinsic stacking fault on (1 1 1) in fcc Au"], "definition": "A segregation energy is that of the cell with the guest at a site, less that with it at the reference, 11.8 Å from the fault's middle. A negative one means that the fault binds the guest.", "method": "r²SCAN in VASP 6.6.1, with plane waves and PAW, in a fixed periodic cell of 132 sites, in which the faults lie 26 Å apart and the guest 10.1 Å from its images. The learned potential PET-MAD, which knows no charge, relaxed 11 starts, in the empty spheres near the fault and far from it. r²SCAN relaxed every atom from 6 starts, among them the potential's lowest forms, with no shake to break a start's symmetry. It took the PAW files Au and He, and our own optimiser moved the atoms. Any Bader charges are critic2's, on VASP's grid, and any moments are within the PAW spheres. The plane waves had a cutoff of 520 eV, with Gaussian smearing of 0.2 eV, and energies are taken to zero width. It was relaxed on 4×4×1 k-points, and its energy is on 6×6×2. Each final structure was run with and without spin, on the coarser mesh, and the lower state kept. PBEsol and RPBE repeated the main sites as single points on r²SCAN's structures, at 520 and 520 eV. The structures were scaled by 0.989 for PBEsol and 1.017 for RPBE, which brings the pure host to that functional's own volume. There is no spin–orbit coupling, and no vibration or temperature. Neighbours are listed out to 3.56 Å, or to 1.22 times the nearest one's distance if that is more. The clean fault's and the perfect crystal's values are from smaller cells, with their own meshes and cutoffs.", "known_errors": "These segregation energies haven't been checked against measurements. Wider or longer cells, or denser k-meshes, moved the energies of ten substitutional solutes in nonmagnetic elemental metals by 0.005 eV (5%) on average, and at most by 0.02. Larger cells weren't tried in compounds. A search with three times the starts and no symmetry changed one of 13 cases drawn at random, none of them an interstitial, by over 0.01 eV. That was Ni in TiN, by 0.06, which can leave its site in several directions. A metal's expansion is an estimate, corrected by the finer mesh's stress and a guessed stiffness, and can differ by 0.05 Å from its relaxed structure's. Any checks and tests that are quoted were made in another program, our DFT code, on like cells. On six nonmagnetic solutes in metals, the two programs' segregation energies differed on average by 0.005 eV (6%) in r²SCAN, and 0.006 (9%) in PBEsol and RPBE.", "segregation_energy_on_the_lowest_site_found_in_the_fault's_own_layers_eV": {"r2SCAN": -0.142, "PBEsol": -0.066, "RPBE": -0.161}, "agreement": "The methods agree on the sign. They span 0.095, or 77% of their mean size.", "sites": [{"height_ang": 0.0, "segregation_energy_eV": {"r2SCAN": -0.091}, "r2SCAN": {"neighbours_ang": "6 Au at 2.374, 6 Au at 3.467", "bader_charge_e": -0.1, "segregation_on_the_coarser_mesh_eV": -0.088}}, {"height_ang": 0.33, "segregation_energy_eV": {"r2SCAN": -0.142, "PBEsol": -0.066, "RPBE": -0.161}, "r2SCAN": {"neighbours_ang": "1 Au at 2.162, 1 Au at 2.310, 1 Au at 2.326, 1 Au at 2.336, 1 Au at 3.133, 1 Au at 3.198, 1 Au at 3.213, 1 Au at 3.225, 1 Au at 3.254, 1 Au at 3.271, 1 Au at 3.285, 1 Au at 3.320, 1 Au at 3.343, 1 Au at 3.385", "bader_charge_e": -0.1, "segregation_on_the_coarser_mesh_eV": -0.172}}, {"height_ang": 1.48, "segregation_energy_eV": {"r2SCAN": -0.13}, "r2SCAN": {"neighbours_ang": "3 Au at 2.187, 3 Au at 2.736, 3 Au at 3.125, 3 Au at 3.206", "bader_charge_e": -0.1, "segregation_on_the_coarser_mesh_eV": -0.127}}, {"height_ang": 4.48, "segregation_energy_eV": {"r2SCAN": -0.024}, "r2SCAN": {"neighbours_ang": "3 Au at 2.291, 3 Au at 2.443, 1 Au at 3.165, 3 Au at 3.335", "bader_charge_e": -0.1, "segregation_on_the_coarser_mesh_eV": -0.02}}, {"height_ang": 11.85, "role": "the reference", "stands_at_eV": 0.0, "r2SCAN": {"neighbours_ang": "2 Au at 2.329, 1 Au at 2.355, 1 Au at 2.360, 2 Au at 2.389, 1 Au at 3.368, 1 Au at 3.431, 2 Au at 3.461, 2 Au at 3.484", "bader_charge_e": -0.1}}, {"height_ang": -12.26, "segregation_energy_eV": {"r2SCAN": 0.023}, "r2SCAN": {"neighbours_ang": "1 Au at 2.163, 2 Au at 2.287, 1 Au at 2.343, 2 Au at 3.158, 2 Au at 3.232, 1 Au at 3.280, 2 Au at 3.303, 2 Au at 3.420", "bader_charge_e": -0.1, "segregation_on_the_coarser_mesh_eV": 0.043}}], "relaxation_volume_at_the_reference_from_the_cell's_pressure_r2SCAN_ang3": 15.2, "clean_fault_r2SCAN": {"energy_mJ_per_m2": 30.9, "expansion_along_the_normal_ang": 0.04, "volume_for_each_site_ang3": 17.6}, "perfect_crystal_r2SCAN": {"space_group": "Fm-3m (225)", "unstrained_cell_to_which_the_indices_refer": {"a_ang": 4.127, "b_ang": 4.127, "c_ang": 4.127, "alpha": 90.0, "beta": 90.0, "gamma": 90.0}, "bulk_modulus_at_fixed_shape_and_sites_GPa": 155}, "structures_r2SCAN": {"about": "The atoms are those nearest the guest, in Å from it, with z along the fault's normal.", "cell_ang": [[8.754, -5.054, 0.0], [0.0, 10.108, 0.0], [0.0, 0.0, 26.255]], "at_a_height_of_0.33_ang": ["He 0.000 0.000 0.000", "Au -0.043 -0.050 -2.161", "Au 1.780 1.010 1.071", "Au -1.813 0.998 1.062", "Au -0.027 -2.084 1.056", "Au -0.022 -0.027 3.133", "Au 1.421 2.435 -1.509", "Au 2.836 -0.013 -1.509", "Au -1.481 2.436 -1.509", "Au 1.386 -2.529 -1.508", "Au -2.902 -0.014 -1.508", "Au -1.448 -2.533 -1.509", "Au -0.021 3.196 0.897", "Au 2.772 -1.639 0.897", "Au -2.821 -1.643 0.898", "Au 1.418 2.539 3.364", "Au -1.466 2.536 3.358", "Au 2.921 -0.064 3.366", "Au 1.474 -2.559 3.356", "Au 1.565 0.888 -4.105", "Au -2.967 -0.062 3.362", "Au -1.523 -2.559 3.358", "Au -1.634 0.891 -4.114", "Au -0.031 -1.889 -4.119", "Au -3.096 3.419 0.852", "Au 1.423 -4.413 0.852", "Au -0.033 3.285 -3.924", "Au 2.843 -1.696 -3.925", "Au -2.908 -1.697 -3.926", "Au -0.027 4.975 -1.561"], "at_the_reference": ["He 0.000 0.000 0.000", "Au -0.056 1.920 -1.317", "Au 1.635 -1.009 -1.317", "Au -1.710 -0.987 -1.284", "Au 1.582 0.913 1.494", "Au -1.663 0.894 1.464", "Au -0.058 -1.887 1.464", "Au 2.766 1.597 -1.071", "Au -0.047 -0.027 -3.430", "Au -0.045 -3.289 -1.076", "Au -2.871 1.605 -1.076", "Au 2.790 -1.666 1.256", "Au -0.048 3.249 1.256", "Au -2.900 -1.674 1.265", "Au -0.052 -0.030 3.654", "Au 1.467 2.511 -3.577", "Au 2.908 0.015 -3.577", "Au 1.396 -2.610 -3.583", "Au -1.562 2.514 -3.583", "Au -1.489 -2.599 -3.566", "Au -2.995 0.010 -3.566", "Au -1.509 4.283 -1.111", "Au 2.955 -3.449 -1.111", "Au -3.010 3.366 1.294", "Au 1.410 -4.290 1.294", "Au 1.393 2.551 3.754", "Au 2.905 -0.069 3.754", "Au 1.452 -2.567 3.740", "Au -1.497 2.541 3.740", "Au -1.558 -2.569 3.744"]}, "run_times": ["r²SCAN relaxation of the perfect crystal, in VASP (1 atoms): 424 s on 16 vCPUs (AMD EPYC).", "r²SCAN relaxation of a fault, with single points of it and of the perfect crystal, in VASP (11 atoms): 1,993 s on 32 vCPUs (AMD EPYC).", "a search of a guest's sites and forms on the learned potential PET-MAD (132 atoms): 46 s on 16 vCPUs (AMD EPYC).", "r²SCAN runs of the wide cell without a guest, in VASP, 2 runs (132 atoms): 7,513 to 11,167 s each on 32 vCPUs (AMD EPYC).", "r²SCAN relaxation and single point of a guest at one site, in VASP, 6 runs (133 atoms): 13,552 to 40,337 s each on 32 vCPUs (AMD EPYC).", "PBEsol search for the perfect crystal's volume, in VASP (1 atoms): 59 s on 16 vCPUs (Intel Xeon).", "PBEsol single points on r²SCAN's structures, in VASP, 2 runs (133 atoms): 19,457 to 22,426 s each on 32 vCPUs (AMD EPYC).", "RPBE search for the perfect crystal's volume, in VASP (1 atoms): 77 s on 16 vCPUs (Intel Xeon).", "RPBE single points on r²SCAN's structures, in VASP, 2 runs (133 atoms): 12,009 to 22,517 s each on 32 vCPUs (AMD EPYC)."]}